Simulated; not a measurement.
{"series": "Local modes of Si_Al–N_i in wurtzite AlN, by charge", "what_changes": "the charge", "about": "These values are gathered from the members' own records, and the series may have further members that aren't given here. A pair of members is compared in the methods that have both. The methods disagree on it if two put it in opposite orders, each by more than any stated margin, and it's otherwise too close to tell if one is within that margin. Signs are counted likewise. A percentage is null where the mean size is within the margin. Agreement between methods doesn't show that they're right.", "quantities": [{"quantity": "the harmonic wavenumber of the highest local vibrational mode of the defect's light atoms and their neighbours, in cm⁻¹", "methods_and_checks": ["Plane-wave PAW DFT in VASP, by finite displacements, in cells of 64 to 224 sites. Each method relaxes the defect itself, on one fixed lattice. A mode counts as local only outside the host's phonon bands, so a defect with none may still vibrate faster than one whose mode lies in a gap between them. Another method's value is for the mode that is highest in r²SCAN, though it may not be that method's own highest. It's r²SCAN's value times their ratio, which may be from a smaller cell or fewer k-points. A small v is a vacancy. For modes of heavier atoms, r²SCAN passed a check against 45 measured lines in semiconductors, with none in an oxide. It found no mode for one. Its harmonic values of the rest were 2.0% off on average and 9% at worst, and its changes between defects in one host were 8% off, with the right sign in 269 of the 270 that were over 3%. HSE06 was about 2% off, and PBEsol and RPBE 3 to 4% too low."], "members": [{"member": "0", "note": "In r²SCAN it lies 34% above the host's phonon bands. The light atom with the largest share is N (66%), which is nearest to N at 1.48 Å and Si at 1.65 Å.", "r²SCAN": 1208.0, "HSE06": 1255.0, "PBEsol": 1198.0, "RPBE": 1189.0}, {"member": "+1", "note": "In r²SCAN it lies 50% above the host's phonon bands. The light atom with the largest share is N (60%), which is nearest to N at 1.36 Å and Si at 1.70 Å.", "r²SCAN": 1343.0, "HSE06": 1420.0, "PBEsol": 1317.0, "RPBE": 1305.0}], "agreement": {"margin": 10.0, "all methods": {"on_each_member's_sign": {"agree": 2, "disagree": 0}, "on_each_pair's_order": {"agree": 1, "disagree": 0}}, "HSE06 against r²SCAN": {"on_each_member's_sign": {"agree": 2, "disagree": 0}, "on_each_pair's_order": {"agree": 1, "disagree": 0}, "mean_difference": 62.0, "mean_absolute_difference_as_percent_of_the_mean_size": 4.9, "mean_absolute_difference_in_changes_between_members_as_percent_of_their_mean_size": 22.2}, "PBEsol against r²SCAN": {"on_each_member's_sign": {"agree": 2, "disagree": 0}, "on_each_pair's_order": {"agree": 1, "disagree": 0}, "mean_difference": -18.0, "mean_absolute_difference_as_percent_of_the_mean_size": 1.4, "mean_absolute_difference_in_changes_between_members_as_percent_of_their_mean_size": 11.9}, "RPBE against r²SCAN": {"on_each_member's_sign": {"agree": 2, "disagree": 0}, "on_each_pair's_order": {"agree": 1, "disagree": 0}, "mean_difference": -28.5, "mean_absolute_difference_as_percent_of_the_mean_size": 2.2, "mean_absolute_difference_in_changes_between_members_as_percent_of_their_mean_size": 14.1}}}]}